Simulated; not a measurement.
{"property": "segregation of a dopant, solute or vacancy to a planar fault", "host": "MoSi2", "host_structure": "C11b", "fault": "stacking fault on (1 1 0), with a shift of 1/4[1 -1 1]", "guest": "a vacancy of Si", "series": ["Guests on sites of Si at the stacking fault on (1 1 0), with a shift of 1/4[1 -1 1] in C11b MoSi2"], "definition": "A segregation energy is that of the cell with the guest at a site, less that with it at the reference, 12.4 Å from the fault's middle. A negative one means that the fault binds the guest.", "method": "r²SCAN, with plane waves and PAW, in a fixed periodic cell of 132 sites, in which the faults lie 25 Å apart and the guest 9.0 Å from its images. The learned potential PET-MAD, which knows no charge, relaxed 15 starts, with the guest or its neighbours pushed off each site. r²SCAN relaxed every atom, from each ideal site, keeping each start's symmetry. The plane waves faded out smoothly about a cutoff of 450 eV, with Gaussian smearing of 0.2 eV, and energies are taken to zero width. It was relaxed on 3×3×1 k-points, and its energy is on 8×8×2. The DFT code's search for lower electronic states ran on each final structure, on the coarser mesh, and included magnetic ones. PBEsol and RPBE repeated the main sites as single points on r²SCAN's structures, at 300 and 300 eV. The structures were scaled by 0.998 for PBEsol and 1.010 for RPBE, which brings the pure host to that functional's own volume. There is no spin–orbit coupling, and no vibration or temperature. Neighbours are listed out to 3.14 Å, or to 1.22 times the nearest one's distance if that is more.", "known_errors": "These segregation energies haven't been checked against measurements. Wider or longer cells, or denser k-meshes, moved the energies of ten substitutional solutes in nonmagnetic elemental metals by 0.005 eV (5%) on average, and at most by 0.02. Larger cells weren't tried in compounds. A search with three times the starts and no symmetry changed one of 13 cases drawn at random, none of them an interstitial, by over 0.01 eV. That was Ni in TiN, by 0.06, which can leave its site in several directions. A metal's expansion is an estimate, corrected by the finer mesh's stress and a guessed stiffness, and can differ by 0.05 Å from its relaxed structure's.", "segregation_energy_on_the_site_nearest_the_fault's_middle_eV": {"r2SCAN": -0.67, "PBEsol": -0.625, "RPBE": -0.608}, "agreement": "The methods agree on the sign. They span 0.062, or 10% of their mean size.", "sites": [{"height_ang": -1.11, "segregation_energy_eV": {"r2SCAN": -0.67, "PBEsol": -0.625, "RPBE": -0.608}, "r2SCAN": {"without_the_guest": {"neighbours_ang": "1 Si at 2.566, 1 Mo at 2.573, 1 Si at 2.577, 2 Mo at 2.596, 1 Si at 2.603, 1 Mo at 2.606, 2 Si at 2.627, 1 Mo at 2.630", "bader_charge_e": -0.08}, "neighbours_ang": "1 Si at 2.378, 1 Si at 2.386, 1 Si at 2.456, 2 Si at 2.499, 1 Mo at 2.617, 1 Mo at 2.654, 1 Mo at 2.667, 2 Mo at 2.676, 1 Si at 3.113, 2 Si at 3.121", "segregation_on_the_coarser_mesh_eV": -0.744}}, {"height_ang": -3.36, "segregation_energy_eV": {"r2SCAN": -0.231, "PBEsol": -0.212, "RPBE": -0.206}, "r2SCAN": {"without_the_guest": {"neighbours_ang": "1 Si at 2.572, 2 Mo at 2.595, 1 Mo at 2.601, 1 Si at 2.603, 1 Mo at 2.607, 1 Mo at 2.623, 1 Si at 2.624, 1 Si at 2.629, 1 Si at 2.635", "bader_charge_e": -0.08}, "neighbours_ang": "1 Si at 2.389, 1 Si at 2.442, 1 Si at 2.466, 1 Si at 2.497, 1 Si at 2.518, 1 Mo at 2.649, 2 Mo at 2.662, 1 Mo at 2.676, 1 Mo at 2.706, 1 Si at 3.123, 1 Si at 3.129, 1 Si at 3.135", "segregation_on_the_coarser_mesh_eV": -0.3}}, {"height_ang": -5.62, "segregation_energy_eV": {"r2SCAN": -0.145}, "r2SCAN": {"without_the_guest": {"neighbours_ang": "1 Si at 2.570, 3 Mo at 2.602, 1 Mo at 2.612, 1 Mo at 2.624, 4 Si at 2.630", "bader_charge_e": -0.07}, "neighbours_ang": "1 Si at 2.447, 1 Si at 2.465, 1 Si at 2.471, 2 Si at 2.489, 3 Mo at 2.659, 1 Mo at 2.702, 1 Mo at 2.707, 2 Si at 3.135", "segregation_on_the_coarser_mesh_eV": -0.195}}, {"height_ang": -10.15, "segregation_energy_eV": {"r2SCAN": -0.007}, "r2SCAN": {"without_the_guest": {"neighbours_ang": "1 Si at 2.575, 4 Mo at 2.605, 1 Mo at 2.622, 4 Si at 2.628", "bader_charge_e": -0.08}, "neighbours_ang": "1 Si at 2.460, 2 Si at 2.468, 2 Si at 2.487, 2 Mo at 2.660, 1 Mo at 2.672, 1 Mo at 2.678, 1 Mo at 2.705, 4 Si at 3.140", "segregation_on_the_coarser_mesh_eV": -0.012}}, {"height_ang": -12.41, "role": "the reference", "stands_at_eV": 0.0, "r2SCAN": {"without_the_guest": {"neighbours_ang": "1 Si at 2.575, 4 Mo at 2.605, 1 Mo at 2.622, 4 Si at 2.628", "bader_charge_e": -0.08}, "neighbours_ang": "1 Si at 2.460, 2 Si at 2.470, 2 Si at 2.489, 2 Mo at 2.660, 2 Mo at 2.674, 1 Mo at 2.705, 4 Si at 3.139"}}], "relaxation_volume_at_the_reference_from_the_cell's_pressure_r2SCAN_ang3": -1.8, "clean_fault_r2SCAN": {"energy_mJ_per_m2": 323, "expansion_along_the_normal_ang": -0.08, "volume_for_each_site_ang3": 13.32}, "perfect_crystal_r2SCAN": {"space_group": "I4/mmm (139)", "unstrained_cell_to_which_the_indices_refer": {"a_ang": 3.202, "b_ang": 3.202, "c_ang": 7.818, "alpha": 90.0, "beta": 90.0, "gamma": 90.0}, "bulk_modulus_at_fixed_shape_and_sites_GPa": 222}, "structures_r2SCAN": {"about": "The atoms are those nearest the guest, in Å from it, with z along the fault's normal.", "cell_ang": [[9.035, 0.0, 0.0], [4.496, 7.837, 0.0], [-2.259, 0.0, 24.824]], "at_a_height_of_-1.11_ang": ["Si -0.026 -1.208 2.048", "Si 2.068 -1.190 -0.001", "Si 1.093 0.631 -2.106", "Si -0.018 2.497 -0.007", "Si -2.172 -1.240 0.003", "Mo -0.025 1.331 2.253", "Mo -1.169 -0.662 -2.289", "Mo 2.300 1.351 0.009", "Mo -2.318 1.336 0.020", "Mo -0.010 -2.677 0.024", "Si -2.219 -0.004 2.183", "Si 2.232 0.009 2.178", "Si 1.076 -1.940 -2.198", "Si -1.156 1.924 -2.205", "Si 2.212 2.640 2.204", "Mo 2.264 -2.602 2.204", "Mo 3.377 -0.667 -2.230", "Mo -2.273 -2.606 2.209", "Si -1.125 -3.257 -2.230", "Mo 1.100 3.275 -2.236", "Si -3.399 0.659 -2.230", "Si -2.299 2.645 2.209", "Si 0.000 3.896 2.181", "Si 3.344 1.947 -2.234", "Si -0.022 -0.002 -4.481", "Si -4.503 -0.032 -0.003", "Si -2.237 3.912 -0.001", "Si -3.403 -1.961 -2.219", "Si -2.259 -3.917 -0.002", "Mo 1.116 -0.645 4.448"], "at_the_reference": ["Si -2.129 -1.233 0.000", "Si 1.113 0.645 2.108", "Si 1.113 0.645 -2.108", "Si 0.060 2.488 0.000", "Si 2.188 -1.186 0.000", "Mo 0.029 -2.660 0.000", "Mo -2.293 1.350 0.000", "Mo -1.142 -0.661 2.325", "Mo -1.142 -0.662 -2.326", "Mo 2.341 1.356 0.000", "Si -1.117 1.924 -2.215", "Si 1.113 -1.926 2.215", "Si 1.113 -1.926 -2.215", "Si -1.117 1.925 2.215", "Si -1.096 -3.249 2.248", "Si -1.096 -3.249 -2.248", "Si -3.364 0.667 2.248", "Si -3.363 0.666 -2.248", "Mo 1.132 3.278 2.278", "Mo 1.133 3.278 -2.278", "Mo 3.407 -0.649 2.278", "Mo 3.407 -0.649 -2.278", "Si -3.375 -1.954 -2.238", "Si -3.375 -1.954 2.238", "Si -2.256 -3.892 0.000", "Si -4.498 -0.019 0.000", "Si 0.010 0.005 -4.504", "Si 0.009 0.006 4.505", "Si 3.381 1.959 2.260", "Si 3.382 1.958 -2.260"]}, "run_times": ["r²SCAN relaxation of the perfect crystal, in the DFT code (3 atoms): 56 s on 8 vCPUs (AMD EPYC).", "a search of a boundary's structures on the learned potential PET-MAD (33 atoms): 34 s on 16 vCPUs (Intel Xeon).", "r²SCAN relaxation of a fault, with single points of it and of the perfect crystal, in the DFT code (33 atoms): 749 s on 16 vCPUs (AMD EPYC).", "a search of a guest's sites and forms on the learned potential PET-MAD (132 atoms): 41 s on 16 vCPUs (AMD EPYC).", "r²SCAN runs of the wide cell without a guest, in the DFT code, 2 runs (132 atoms): 137 to 306 s each on 16 vCPUs (AMD EPYC).", "r²SCAN relaxation and single point of a guest at one site, in the DFT code, 5 runs (131 atoms): 605 to 2,215 s each on 16 vCPUs (AMD EPYC, Intel Xeon).", "PBEsol search for the perfect crystal's volume, in the DFT code (3 atoms): 12 s on 8 vCPUs (AMD EPYC).", "PBEsol single points on r²SCAN's structures, in the DFT code, 3 runs (131 atoms): 286 to 508 s each on 16 vCPUs (AMD EPYC, Intel Xeon, Intel Xeon 6975P-C).", "RPBE search for the perfect crystal's volume, in the DFT code (3 atoms): 15 s on 8 vCPUs (AMD EPYC).", "RPBE single points on r²SCAN's structures, in the DFT code, 3 runs (131 atoms): 226 to 290 s each on 16 vCPUs (AMD EPYC)."]}